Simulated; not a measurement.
{"material": "P-43m Cu₃TaS₄(100) on Cmcm La₃TaO₇(100)", "family": "junctions of semiconductors and insulators", "design": {"substrate": "La3TaO7", "film": "Cu3TaS4", "fit": 1}, "method": "One abrupt interface between two stoichiometric slabs in vacuum, at 0 K, with the film strained to the substrate. Indices are on the axes of each space group's standard setting. Each crystal was relaxed beforehand in r²SCAN+rVV10 in VASP. The learned potential PET-MAD ranked its faces and endings, and with D3 chose the arrangement, and but for magnetic metals and some other magnets set the film's thinning and inner displacements and each slab's far face, which DFT holds as they are. r²SCAN+rVV10 in our DFT code (PAW, 480 eV, dipole correction) relaxed up to 6 Å on each side of the interface, and the same atoms of each slab alone, for up to three pairs of endings. The values are those of the pair with the highest work of separation less the cost of its two cuts, which is the potential's less what the bare slabs gain in DFT. That pair's bare film is then compared, by its shape, with a table, made once beforehand, of the substrates that this library's calculations relaxed for the same cut of its face. Here the most like of them lies clearly above the lowest in a cell that tiles this one, of those with no more paired anions. So the film is also started from that lowest slab, strained to fit, and relaxed and run in the same way as the search's. It ends 0.26 J/m² lower, so the work of separation, the film's bare levels and the dipole are that film's. The field that carries the film's band edges to the interface in the joined cell is still fitted with the search's own film. Band edges are those of the unstrained bulk crystals in HSE06, plus any spin–orbit shift, lined up by the atoms' potentials in each slab's middle, and followed to the interface along any field there. The spin–orbit shifts of La₃TaO₇ and Cu₃TaS₄ are from r²SCAN in VASP.", "check_against_measurements": {"summary": "The valence offsets were compared with published measurements on 103 pairs, whatever face was measured, and the conduction offsets on 40, many of them derived from measured gaps. They were 0.91 and 0.93 eV off (root mean square). Half of the valence offsets were within 0.38 eV, but 19 missed by over 1 eV, and the worst by 3.9 eV. Sorted afterwards, those with a face that is said to be made neutral by a partly filled plane, or with a warning of a field, did no better than predicting no change, and those with a gap of over 6 eV were about 1.2 eV off. The work and the dipole are unchecked. About a fifth of the library was added after this comparison: most of its magnets, ordered alloys and semimetals, every crystal of over 24 atoms, and those with Pr, Nd or a noble gas.", "properties": {"valence offset": {"bar": "missed, with a mean error in a change of 0.92 eV, against a bar of 0.35 and 1.76 for predicting no change", "least_change_taken_as_resolved": "0.95 eV"}, "conduction offset": {"bar": "missed, with a mean error in a change of 0.70 eV, against a bar of 0.35 and 1.42 for predicting no change", "least_change_taken_as_resolved": "0.95 eV"}}}, "warnings": ["Nothing tests how far the two crystals would react in time, or whether this interface could be grown. Other faces, endings or oxygen contents can give very different values."], "caution": "Some of these results are doubtful; see the notes after them.", "substrate": {"formula": "La3TaO7", "space_group": "Cmcm", "lattice_lengths_A": [11.17, 7.529, 7.749], "face": "(100)", "cells_in_the_ending": 1, "outer_planes_before_relaxing": "La₂, O₆ at 1.1 Å, La₂Ta₂O₂ at 2.5 Å", "on_the_relaxed_bare_face": "each element's outermost atom lies at a depth of 0.0 Å for La, 0.5 Å for O and 2.4 Å for Ta", "hse06_gap_eV": 4.93, "r2scan_rvv10_gap_without_spin_orbit_coupling_eV": 3.94, "spin_orbit_coupling_included": true, "bare_ionisation_energy_eV": 3.94, "bare_electron_affinity_eV": -0.99}, "film": {"formula": "Cu3TaS4", "space_group": "P-43m", "lattice_lengths_A": [5.448, 5.448, 5.448], "face": "(100)", "cells_in_the_ending": 2, "outer_planes_before_relaxing": "Cu, S₄ at 1.4 Å, Cu₄Ta₂ at 2.7 Å", "on_the_relaxed_bare_face": "each element's outermost atom lies at a depth of 0.0 Å for S, 1.3 Å for Ta and 1.3 Å for Cu", "note": "The lattice lengths are the unstrained crystal's, and the bare levels the strained film's.", "hse06_gap_eV": 2.85, "r2scan_rvv10_gap_without_spin_orbit_coupling_eV": 2.06, "spin_orbit_coupling_included": true, "bare_ionisation_energy_eV": 6.72, "bare_electron_affinity_eV": 3.88}, "fit": "2 cells of Cu₃TaS₄(100) on 1 of La₃TaO₇(100), with [011] along [010], in 58.3 Å² and 152 atoms; the film is strained by +0.6% and −2.3% in the plane and +0.7% along its normal", "values": {"valence_offset_eV": 0.25, "conduction_offset_eV": -1.83, "work_of_separation_J_per_m2": 1.0, "shortest_distance_across_A": 1.93, "interface_dipole_eV": 3.04, "alignment": "straddling (type I), with the lower conduction edge in Cu₃TaS₄ and the higher valence edge in Cu₃TaS₄"}, "standard_errors": {}, "definitions": {"valence_offset_eV": "The film's valence edge less the substrate's.", "conduction_offset_eV": "The film's conduction edge less the substrate's.", "work_of_separation_J_per_m2": "The energy to part the interface into two relaxed slabs, with the film still strained.", "shortest_distance_across_A": "The shortest distance between an atom of the substrate and one of the film.", "interface_dipole_eV": "How far joining raises the film's levels against the substrate's, from where a common vacuum level puts them."}, "search": ["the learned potential PET-MAD, with D3's dispersion, relaxed 32 placings, and has a work of separation of 1.44 J/m² for this one, against its own bare slabs", "La₃TaO₇ ends, before relaxing and in one cell of its face, in La₂, O₆ at 1.1 Å, La₂Ta₂O₂ at 2.5 Å", "Cu₃TaS₄(100) is made neutral by a partly filled outer plane, and ends, before relaxing and in 2 cells of its face, in Cu, S₄ at 1.4 Å, Cu₄Ta₂ at 2.7 Å"], "other_endings": [], "bonding": "shortest distance across 1.93 Å (Cu–O, the film's atom first); contacts within 1.17 times their covalent radii and 0.7 Å of both atoms' shortest: Cu–O 3.4 per nm² at 1.93 Å, S–La 8.6 per nm² at 3.17–3.49 Å, Cu–La 3.4 per nm² at 3.83–3.90 Å", "structure": {"cell_A": [[7.529, 0.0, 0.0], [0.0, 7.749, 0.0], [0.0, 0.0, 57.6]], "symbols": "La La O O O O O O La La Ta Ta O O O O O O O O La La La La O O O O O O La La Ta Ta O O O O O O O O La La La La O O O O O O La La Ta Ta O O O O O O O O La La La La O O O O O O La La Ta Ta O O O O O O O O La La Cu S S S S Cu Cu Ta Cu Cu Ta S S S S Cu Cu S S S S Cu Cu Ta Cu Cu Ta S S S S Cu Cu S S S S Cu Cu Ta Cu Cu Ta S S S S Cu Cu S S S S Cu Cu Ta Cu Cu Ta S S S S Cu", "substrate_atoms": 88, "positions_from_the_learned_potential_A": [[1.25, 5.81, 7.01], [6.27, 1.94, 7.01], [3.27, 5.81, 7.61], [4.25, 1.94, 7.61], [1.34, 3.71, 7.9], [1.35, 0.16, 7.91], [6.18, 4.04, 7.91], [6.18, 7.59, 7.9], [3.77, 7.75, 8.99], [3.76, 3.87, 8.99], [0.0, 0.0, 9.36], [7.53, 3.87, 9.36], [7.05, 1.94, 9.35], [0.47, 5.81, 9.34], [6.13, 4.15, 10.69], [6.13, 7.47, 10.68], [1.41, 3.6, 10.68], [1.4, 0.28, 10.69], [3.92, 1.94, 10.55], [3.61, 5.81, 10.55], [5.93, 1.94, 11.77], [1.6, 5.81, 11.77], [5.27, 5.81, 12.26], [2.26, 1.94, 12.26], [7.34, 5.81, 13.34], [0.19, 1.94, 13.34], [5.16, 3.61, 13.4], [5.16, 0.27, 13.4], [2.37, 4.14, 13.4], [2.37, 7.48, 13.4], [0.0, 0.0, 14.79], [0.0, 3.87, 14.79], [3.76, 0.0, 14.79], [3.76, 3.87, 14.79], [3.28, 1.94, 14.79], [4.25, 5.81, 14.79], [2.37, 4.14, 16.18], [2.37, 7.48, 16.18], [5.16, 3.61, 16.18], [5.16, 0.27, 16.18], [0.19, 1.94, 16.24], [7.34, 5.81, 16.24], [2.26, 1.94, 17.33], [5.27, 5.81, 17.33], [1.51, 5.81, 17.85], [6.02, 1.94, 17.85], [3.57, 5.81, 18.93], [3.96, 1.94, 18.93], [1.4, 3.61, 18.99], [1.4, 0.27, 18.99], [6.13, 4.14, 18.99], [6.13, 7.48, 18.99], [3.76, 0.0, 20.38], [3.76, 3.87, 20.38], [0.0, 0.0, 20.38], [0.0, 3.87, 20.38], [7.04, 1.94, 20.38], [0.49, 5.81, 20.38], [6.13, 4.14, 21.77], [6.13, 7.48, 21.77], [1.4, 3.61, 21.77], [1.4, 0.27, 21.77], [3.96, 1.94, 21.83], [3.57, 5.81, 21.83], [6.02, 1.94, 22.91], [1.51, 5.81, 22.91], [5.33, 5.83, 23.42], [2.26, 1.89, 23.46], [7.33, 5.8, 24.56], [0.17, 1.86, 24.54], [5.15, 3.59, 24.52], [4.8, 0.38, 24.24], [2.34, 4.11, 24.54], [2.23, 7.48, 24.64], [0.29, 7.68, 26.18], [7.38, 3.74, 26.03], [3.82, 0.04, 25.88], [3.76, 3.91, 25.9], [3.33, 1.98, 26.0], [4.21, 5.85, 25.78], [2.52, 4.19, 27.41], [2.56, 7.59, 27.37], [5.24, 3.82, 27.21], [5.38, 0.11, 27.02], [0.54, 1.97, 27.41], [7.34, 5.74, 27.55], [2.43, 1.96, 28.39], [5.23, 5.87, 28.24], [5.95, 0.15, 50.59], [5.97, 6.01, 49.43], [5.96, 2.05, 49.43], [2.2, 2.08, 49.45], [2.2, 5.97, 49.44], [4.04, 6.01, 48.07], [0.37, 6.02, 48.07], [5.97, 0.15, 48.05], [0.38, 2.03, 48.07], [4.03, 2.03, 48.07], [2.2, 4.03, 48.25], [0.31, 0.15, 46.72], [4.09, 0.15, 46.73], [4.05, 4.02, 46.84], [0.35, 4.03, 46.84], [5.96, 0.15, 45.36], [2.2, 4.02, 45.43], [5.98, 6.02, 44.0], [5.96, 2.02, 44.0], [2.22, 2.15, 44.0], [2.19, 5.9, 44.0], [4.09, 5.96, 42.65], [0.33, 5.96, 42.62], [5.97, 0.15, 42.66], [0.32, 2.09, 42.65], [4.09, 2.09, 42.62], [2.21, 4.02, 42.66], [0.31, 0.16, 41.31], [4.11, 0.14, 41.31], [4.07, 4.04, 41.31], [0.34, 4.02, 41.31], [5.97, 0.15, 39.92], [2.2, 4.02, 39.92], [5.98, 6.02, 38.52], [5.96, 2.02, 38.52], [2.22, 2.15, 38.52], [2.19, 5.9, 38.52], [4.09, 5.96, 37.17], [0.33, 5.96, 37.14], [5.97, 0.15, 37.18], [0.32, 2.09, 37.17], [4.09, 2.09, 37.14], [2.21, 4.02, 37.18], [0.31, 0.16, 35.83], [4.11, 0.14, 35.83], [4.07, 4.04, 35.83], [0.34, 4.02, 35.83], [5.98, 0.15, 34.44], [2.2, 4.02, 34.44], [6.01, 6.04, 33.06], [6.02, 2.0, 33.04], [2.18, 2.16, 33.07], [2.18, 5.88, 33.07], [4.1, 5.92, 31.83], [0.36, 6.01, 31.69], [5.96, 0.14, 31.68], [0.38, 1.99, 31.67], [4.08, 2.08, 31.82], [2.18, 4.03, 31.7], [0.28, 0.12, 30.31], [4.0, 0.11, 30.49], [4.13, 3.98, 30.48], [0.24, 4.01, 30.42], [1.19, 4.91, 28.66]], "relaxed_positions_A": [[1.25, 5.81, 7.01], [6.27, 1.94, 7.01], [3.27, 5.81, 7.61], [4.25, 1.94, 7.61], [1.34, 3.71, 7.9], [1.35, 0.16, 7.91], [6.18, 4.04, 7.91], [6.18, 7.59, 7.9], [3.77, 7.75, 8.99], [3.76, 3.87, 8.99], [0.0, 0.0, 9.36], [7.53, 3.87, 9.36], [7.05, 1.94, 9.35], [0.47, 5.81, 9.34], [6.13, 4.15, 10.69], [6.13, 7.47, 10.68], [1.41, 3.6, 10.68], [1.4, 0.28, 10.69], [3.92, 1.94, 10.55], [3.61, 5.81, 10.55], [5.93, 1.94, 11.77], [1.6, 5.81, 11.77], [5.27, 5.81, 12.26], [2.26, 1.94, 12.26], [7.34, 5.81, 13.34], [0.19, 1.94, 13.34], [5.16, 3.61, 13.4], [5.16, 0.27, 13.4], [2.37, 4.14, 13.4], [2.37, 7.48, 13.4], [0.0, 0.0, 14.79], [0.0, 3.87, 14.79], [3.76, 0.0, 14.79], [3.76, 3.87, 14.79], [3.28, 1.94, 14.79], [4.25, 5.81, 14.79], [2.37, 4.14, 16.18], [2.37, 7.48, 16.18], [5.16, 3.61, 16.18], [5.16, 0.27, 16.18], [0.19, 1.94, 16.24], [7.34, 5.81, 16.24], [2.26, 1.94, 17.33], [5.27, 5.81, 17.33], [1.51, 5.81, 17.85], [6.02, 1.94, 17.85], [3.57, 5.81, 18.93], [3.96, 1.94, 18.93], [1.4, 3.61, 18.99], [1.4, 0.27, 18.99], [6.13, 4.14, 18.99], [6.13, 7.48, 18.99], [3.76, 0.0, 20.38], [3.76, 3.87, 20.38], [0.0, 0.0, 20.38], [0.0, 3.87, 20.38], [7.04, 1.94, 20.38], [0.49, 5.81, 20.38], [6.13, 4.14, 21.77], [6.13, 7.48, 21.77], [1.4, 3.61, 21.77], [1.4, 0.27, 21.77], [3.96, 1.94, 21.83], [3.57, 5.81, 21.83], [6.02, 1.94, 22.91], [1.51, 5.81, 22.91], [5.34, 5.84, 23.4], [2.24, 1.9, 23.43], [7.33, 5.8, 24.6], [0.15, 1.86, 24.58], [5.14, 3.6, 24.52], [4.83, 0.37, 24.28], [2.31, 4.1, 24.59], [2.23, 7.48, 24.66], [0.25, 7.69, 26.19], [7.39, 3.76, 26.02], [3.8, 0.02, 25.87], [3.77, 3.89, 25.88], [3.32, 1.97, 26.01], [4.21, 5.83, 25.79], [2.6, 4.2, 27.48], [2.56, 7.57, 27.41], [5.25, 3.79, 27.21], [5.35, 0.09, 27.06], [0.56, 1.98, 27.48], [7.31, 5.75, 27.62], [2.47, 1.95, 28.37], [5.15, 5.84, 28.2], [5.99, 0.18, 50.68], [6.01, 6.04, 49.52], [6.0, 2.08, 49.51], [2.24, 2.11, 49.53], [2.24, 6.0, 49.53], [4.08, 6.04, 48.15], [0.41, 6.05, 48.15], [6.01, 0.18, 48.14], [0.41, 2.06, 48.16], [4.07, 2.06, 48.15], [2.24, 4.06, 48.33], [0.35, 0.18, 46.8], [4.13, 0.18, 46.81], [4.09, 4.05, 46.92], [0.39, 4.06, 46.93], [6.0, 0.18, 45.44], [2.24, 4.05, 45.52], [6.02, 6.05, 44.09], [6.0, 2.05, 44.09], [2.25, 2.18, 44.09], [2.23, 5.93, 44.09], [4.12, 5.99, 42.73], [0.37, 5.99, 42.7], [6.01, 0.18, 42.75], [0.36, 2.12, 42.73], [4.13, 2.12, 42.7], [2.25, 4.05, 42.75], [0.35, 0.19, 41.39], [4.14, 0.17, 41.4], [4.11, 4.07, 41.39], [0.38, 4.05, 41.4], [6.01, 0.18, 40.0], [2.24, 4.05, 40.0], [6.02, 6.05, 38.61], [6.0, 2.05, 38.61], [2.25, 2.18, 38.61], [2.23, 5.93, 38.61], [4.12, 5.99, 37.25], [0.37, 5.99, 37.22], [6.01, 0.18, 37.26], [0.36, 2.12, 37.25], [4.13, 2.12, 37.22], [2.25, 4.05, 37.26], [0.35, 0.19, 35.91], [4.14, 0.17, 35.91], [4.11, 4.07, 35.91], [0.38, 4.05, 35.91], [6.02, 0.19, 34.52], [2.24, 4.06, 34.52], [6.07, 6.08, 33.16], [6.04, 2.05, 33.14], [2.19, 2.2, 33.15], [2.25, 5.92, 33.16], [4.17, 5.95, 31.9], [0.4, 6.05, 31.79], [6.02, 0.18, 31.76], [0.37, 2.11, 31.73], [4.1, 2.09, 31.91], [2.23, 4.07, 31.76], [0.34, 0.19, 30.43], [4.04, 0.13, 30.59], [4.22, 3.99, 30.6], [0.32, 4.12, 30.47], [1.21, 4.94, 28.62]], "largest_force_eV_per_A": 0.019}, "notes_on_the_results": {"warnings": ["Cu₃TaS₄'s bare levels, and so the dipole, are those of its partly filled plane, and may be far from a real surface's. So may the line-up, where the crystals hardly bond.", "The joined cell has rearranged, moving an atom of Cu in Cu₃TaS₄ by 1.4 Å, and another search could end elsewhere.", "The crystals have begun to react or mix, and the values include that. These atoms have lost at least half of their shortest bonds to their own crystal, and are bonded to the other: 1 Cu of Cu₃TaS₄ (from S to O).", "Alone, the slab of Cu₃TaS₄ has rearranged, moving an atom of Cu by 3.8 Å. Its bare levels are that slab's, and the work is measured against it.", "The joined cell is the search's own, and wasn't started again from the lower bare film, so it may not be the lowest. A lower one would have a higher work, and could have another line-up and dipole.", "The comparison with measurements had each search's own bare slabs and joined cell, so it doesn't test a work that is found this way."]}, "run_times": ["structure search with the learned potential PET-MAD and D3 (152 atoms): 406 s on 16 vCPUs (AMD EPYC).", "r²SCAN+rVV10 potentials and edges of a bulk crystal in our DFT code, 2 runs (8 to 22 atoms): 7 to 9 s each on 16 vCPUs (AMD EPYC).", "HSE06 band edges of a bulk crystal in our DFT code (22 atoms): 7 s on 60 vCPUs (AMD EPYC).", "HSE06 band edges of a bulk crystal in our DFT code (8 atoms): 15 s on 16 vCPUs (AMD EPYC).", "r²SCAN+rVV10 relaxation of a slab in our DFT code, 3 runs (64 to 152 atoms): 60 to 1,349 s each on 16 vCPUs (AMD EPYC).", "r²SCAN+rVV10 single point of a slab in our DFT code, 3 runs (64 to 152 atoms): 88 to 612 s each on 16 vCPUs (AMD EPYC).", "r²SCAN+rVV10 relaxation of the film that starts from the table's slab in our DFT code (64 atoms): 112 s on 16 vCPUs (Intel Xeon).", "r²SCAN+rVV10 single point of the film that starts from the table's slab in our DFT code (64 atoms): 47 s on 16 vCPUs (Intel Xeon).", "HSE06 band edges of La₃TaO₇, at listed points and over the zone, in our DFT code (22 atoms): 24 s on 16 vCPUs (AMD EPYC).", "HSE06 band edges of Cu₃TaS₄, at listed points and over the zone, in our DFT code (8 atoms): 20 s on 16 vCPUs (AMD EPYC)."]}